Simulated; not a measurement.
{"formula": "LiRaYO3", "space_group": "Cmcm", "property": "band gap", "method": {"name": "HSE06, without phonons or spin–orbit coupling, but for the values that name the coupling", "program": "dft", "known_error": "In our tests on crystals other than halides to which it gave 4 to 6 eV, HSE06 missed 14 measured band gaps by 0.4 eV on average, nearly always too narrow, and 28 edges of absorption by as much, either way."}, "notes": ["The change that spin–orbit coupling makes to the gap is from HSE06 made self-consistent with it.", "Coordinates of k are in the reciprocal axes of the conventional cell.", "The remaining notes are on the crystal's structure and ground state.", "Nearly all the compounds of Ra from which the hull is built are copies of like elements' compounds, so a missing competing phase is likelier than usual."], "structure": {"cell": {"a": 3.535, "b": 11.868, "c": 8.719}, "sites": [["Li", "4c", 0, 0.466, 0.25], ["Ra", "4c", 0, 0.7392, 0.25], ["Y", "4a", 0, 0, 0], ["O", "4c", 0, 0.051, 0.25], ["O", "8f", 0, 0.3827, 0.0634]], "relaxed_in": "r²SCAN", "starting_structure": "a guess, made by putting other elements into another crystal's structure, with its cell estimated from like compounds, by learned potentials and a fit to DFT's volumes"}, "values": {"band_gap_eV": 4.6, "gap_type": "indirect", "valence_top_at": "Γ", "conduction_bottom_at": "zone-boundary point k = (0, 1, 0)", "least_direct_gap_eV": 4.79, "least_direct_gap_at": "zone-boundary point k = (0, 1, 0)", "band_gap_with_spin_orbit_eV": 4.54, "least_direct_gap_with_spin_orbit_eV": 4.74}, "ground_state": {"method": "r²SCAN", "program": "dft", "energy_above_hull_meV_per_atom": 0, "band_gap_eV": 3.72, "band_gap_with_spin_orbit_eV": 3.68, "magnetic_order": "none"}, "run_times": {"this_property": ["HSE06 single point with band energies (12 atoms, 48 k-points, bands at 1 k-point): 18 s on 16 vCPUs (Intel Xeon).", "HSE06 single point (12 atoms, 24 k-points): 9 s on 16 vCPUs (Intel Xeon).", "HSE06+SOC single point (12 atoms, 24 k-points): 2.2 min on 32 vCPUs (Intel Xeon).", "Together these used 78 vCPU-minutes."]}}